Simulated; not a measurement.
{"formula": "V3WMo8", "space_group": "Immm", "property": "orbital make-up of the electronic states", "method": {"name": "r²SCAN, with Löwdin's projections of the states", "program": "our DFT code", "known_error": "In our tests on 61 crystals, our DFT code and VASP agreed within 0.05 eV on a centre and 1 point on a share nine times in ten, but another choice of orbitals often changes a share by 10 to 60% of itself, and typically moves a centre by 0.1 eV, or by 0.3 for an early metal's d and 0.7 for a metal's p."}, "notes": ["Our DFT code projects the states on free atoms' orbitals, made orthogonal by Löwdin's method, and our own script averages over energy, so counts and shares are approximate.", "A shell's centre is the mean energy of the middle 80% of its filled states, over all its element's atoms, and its marks are the means around their 10% and 90% points. Its count includes its share of the bonds, so a formally empty shell has one too.", "Energies are from the Fermi level, and states are counted down to −17 eV. A shell may have gaps between its marks, so its centre is a mean and needn't be a level. Weight in a distant band can pull a mark far out, and the centre too.", "Densities of states are of both spins, and are converged to about 5%, except beside narrow peaks and in dips. Those at the Fermi level are averaged over about 0.1 eV, so beside a steep edge they take in its tail.", "The rest of the states lies in shells that aren't named, such as most elements' outer s, or in no orbital, as between the atoms. Most metals' empty p shells aren't projected on, so their neighbours' counts and shares take in part of that weight.", "These states are calculated without spin–orbit coupling, which would split W 5d."], "structure": {"cell": {"a": 4.397, "b": 8.799, "c": 9.321}, "sites": [["V", "2a", 0, 0, 0], ["V", "4h", 0, 0.2519, 0.5], ["W", "2d", 0.5, 0, 0.5], ["Mo", "4i", 0, 0, 0.3327], ["Mo", "4j", 0.5, 0, 0.164], ["Mo", "8l", 0, 0.2488, 0.1662]], "relaxed_in": "r²SCAN", "starting_structure": "a guess, made by putting other elements into another crystal's structure, and relaxing or resizing it with learned potentials"}, "values": {"filled_shells": {"V 3d": {"electrons_per_atom": 3.8, "centre_eV": -1.88, "lower_mark_eV": -3.8, "upper_mark_eV": -0.6}, "W 5d": {"electrons_per_atom": 4.9, "centre_eV": -2.94, "lower_mark_eV": -4.6, "upper_mark_eV": -1.0}, "Mo 4d": {"electrons_per_atom": 5.2, "centre_eV": -2.62, "lower_mark_eV": -4.4, "upper_mark_eV": -0.9}}, "states_at_the_fermi_level_per_eV_per_atom": 0.54, "mean_states_per_eV_per_atom_in_ranges_from_the_fermi_level": {"−1.5 to 0 eV": 1.01, "−0.3 to 0 eV": 0.47, "0 to 0.3 eV": 0.49, "0 to 1.5 eV": 0.77}, "shares_at_the_fermi_level_percent": {"Mo 4d": 46, "V 3d": 31, "W 5d": 6, "the rest": 17}, "states_at_the_fermi_level_per_eV_per_atom_of_its_element": {"V 3d": 0.67, "W 5d": 0.36, "Mo 4d": 0.37}}, "ground_state": {"method": "r²SCAN", "program": "our DFT code", "energy_above_hull_meV_per_atom": 0, "magnetic_order": "none"}, "notes_on_the_results": {"notes": ["Within 1.5 eV of the Fermi level the density of states, per eV and atom and averaged over about 0.1 eV, is highest (1.58) at −1.30 eV. Within 1.5 eV of the Fermi level it is lowest (0.44) at −0.30 eV."]}, "run_times": {"this_property": ["Our DFT code, r²SCAN single point with density of states (12 atoms, 9×9×9 k-mesh, 17×17×17 k-mesh for the density of states): 72 s on 16 vCPUs (AMD EPYC)."]}}